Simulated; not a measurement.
{"formula": "HgZr4(PO4)6", "space_group": "R-3", "property": "Bader charges", "method": {"name": "r²SCAN, with Bader's analysis of the density", "program": "our DFT code", "known_error": "In our tests on over 100 crystals, our DFT code's and VASP's mean charges of an element differed by 0.01 e in the median, and by about 0.3 e at most, in perchlorates, where our DFT code's match a calculation with all the electrons."}, "notes": ["Sites are numbered by element in the order of the structure's list, and are given only where an element's atoms differ by 0.05 e or more.", "A Bader charge is not an oxidation state: in a salt it's usually smaller, and in an alloy it also counts how the atoms share the space.", "Our own script averages the atoms' charges, and gives any maximum of the density on a bond between two like atoms of a non-metal or metalloid to those atoms.", "The values leave out spin–orbit coupling.", "The remaining notes are on the crystal's structure and ground state.", "The gap in r²SCAN is typically 20 to 30% too narrow, by our tests."], "values": {"mean_charges_e": {"Hg": 1.26, "Zr": 2.82, "P": 3.91, "O": -1.5}, "charges_of_unlike_sites_e": {"O1": -1.49, "O2": -1.48, "O3": -1.53, "O4": -1.5}, "mean_basin_volumes_Å3": {"Hg": 21.2, "Zr": 10.1, "P": 2.8, "O": 16.8}}, "structure": {"cell": {"a": 8.89, "c": 22.518}, "sites": [["Hg", "3a", 0, 0, 0], ["Zr", "6c", 0, 0, 0.1484], ["Zr", "6c", 0, 0, 0.3623], ["P", "18f", 0.0101, 0.2921, 0.7466], ["O", "18f", 0.0077, 0.1954, 0.8035], ["O", "18f", 0.0204, 0.834, 0.917], ["O", "18f", 0.0337, 0.2049, 0.6923], ["O", "18f", 0.0338, 0.21, 0.4109]], "relaxed_in": "r²SCAN", "starting_structure": "a guess, made by putting other elements into another crystal's structure, and relaxing or resizing it with learned potentials"}, "ground_state": {"method": "r²SCAN", "program": "our DFT code", "energy_above_hull_meV_per_atom": 0, "magnetic_order": "none"}, "notes_on_the_results": {"notes": ["The basins leave out 6% of the cell, where the density is under 0.001 electrons per bohr³."]}, "run_times": {"this_property": ["Our DFT code, r²SCAN single point with Bader charges (35 atoms, 98 k-points): 17 s on 16 vCPUs (AMD EPYC)."]}}